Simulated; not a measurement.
{"capacitor": "A film of wurtzite Al₀.₆₇Sc₀.₃₃N (0001), 8 cation planes thick, at the polar bulk's lattice, between Ti-ended TiN(111) electrodes, polarised upwards, with one added H atom in the layer of cation plane 6", "model": "It's a periodic stack at 0 K, which starts as one domain with abrupt, coherent interfaces, though the search may move their outermost anions. One slab of the electrode joins the film's top to the next image's bottom, which shorts the capacitor. The cell's area is 55.3 Å², each plane has 6 of the film's cations, and the electrodes are strained onto it. The alloy is one ordered arrangement, with the same composition in every layer, and its rarer cations in zigzag chains of neighbours across the film, so its gap can differ from a random alloy's. Unless a change is named, the film starts stoichiometric, in whole bilayers. Polarisation is counted from the flat, layered form's, so it points to the metal-polar face.", "method": "Plane-wave PAW DFT in VASP 6.6.1 at 520 eV, with 3 irreducible k-points, Gaussian smearing of 0.15 eV and no spin. For each face the learned potential PET-MAD proposed structures, from a basin-hopping search of the registry and the outermost atoms' places, at one orientation of the electrode. Where it found several low ones, they were ranked by three DFT steps each, in a film of 6 cation planes whose middle was held as in the bulk. The whole stack's atoms and its third cell vector were then relaxed in r²SCAN+rVV10, with PET-MAD proposing the steps. Every other method is a single point on that structure. In that relaxed stack PET-MAD tried 24 places for the atom. After three DFT steps its best starts had 0.00 eV and 0.24 eV over the one that was relaxed in r²SCAN+rVV10, as a neutral cell. The defect repeats every 55 Å² (1.8×10¹⁴ cm⁻²), with its nearest image 5.6 Å away. A defect can trade electrons with the electrodes, and a charged one is then a sheet of charge, which can cost more than a dilute one would. The H comes from H₂ at 0 K, with no zero-point energy or correction of the molecule's binding. Where atoms took each other's sites, the defect is given where it ended. The bands' shifts are those of the electrostatic potential at the cations. A barrier is the distance from the Fermi level to the film's band edge, extrapolated to its outermost cations along the straight line of the electrostatic potential at its middle's atoms, whose slope is the field. In a polar (001) fluorite that line is fitted with a tail from each face, which falls to 31% a plane, so its field is the one that the middle would have without the faces' distortions. r²SCAN+rVV10's edges are those of a crystal that repeats the film's middle, on a Γ-centred mesh and without spin–orbit coupling. A layer's offset is null where it lacks a fifth or more of the bulk's anions.", "known_errors": "These energies have no measured values to be checked against. Faces of nearly the same energy can have very different barriers, and the search can miss a lower one. Between HfO₂, Hf₀.₅Zr₀.₅O₂ and ZrO₂ on one electrode, beyond the usual shift between those films, 30% of the barriers differed by over 0.25 eV (14% of their mean), and the worst by 2.5 eV, which can reverse the change on switching. So such a difference may come from the face that was found, and not from the film or electrode.", "numerical_checks": "The relaxation took 5 DFT points, and left a largest force of 0.016 eV/Å. A single point with spin ended with no moment over 0.05 µB.", "doubts": ["The electrode is strained by up to 5.6%."], "the_film's_bulk": {"lattice": "stress-free", "atoms_in_its_cell": 12, "that_cell's_r²SCAN+rVV10_edges_A": [5.636, 5.657, 4.96], "angles_deg": [90.0, 90.0, 119.9], "gaps_eV": {"r²SCAN+rVV10": 3.28, "PBEsol": 2.8, "LDA": 2.75, "RPBE": 2.94, "TASK": 3.93, "HSE06": 4.2}, "the_polar_phase's_r²SCAN+rVV10_polarisation_across_the_film_uC_per_cm2": 106.3, "its_PBEsol_optical_permittivity": 5.7}, "the_electrodes": {"crystal": "rock-salt TiN", "face": "Ti-ended TiN(111)", "r²SCAN+rVV10_bulk_a_b_c_A": [4.222, 4.222, 4.222], "principal_strains_to_fit_the_film_percent": [-5.1, -5.6], "atomic_planes": 7, "atoms_in_its_first_plane": {"Ti": 8}}, "energy_to_make_it_eV": {"r²SCAN+rVV10": 1.2, "PBEsol": 0.98, "LDA": 0.86, "RPBE": 1.25, "the_methods_agree_in_sign": "yes", "PBEsol_on_a_finer_k-mesh": 0.98}, "without_the_defect": {"outcome": "It stays polar, with 106% of the bulk's polarisation across its middle.", "r²SCAN+rVV10_barriers_at_the_bottom_and_top_eV": {"for_electrons": [0.73, 1.78], "for_holes": [2.67, 1.62]}, "r²SCAN+rVV10_upward_field_MV_per_cm": 6.0}, "r²SCAN+rVV10_surroundings": {"the_moved_or_added_atom": {"height_above_the_bottom_cation_plane_A": 11.45, "its_nearest_atoms_A": "N 1.03; Al 2.09; Al 2.09; Sc 2.20; N 2.35; N 2.35; Sc 2.72; Al 2.76", "Bader_charge_e": 0.36}, "electrons_that_the_electrode's_own_atoms_gain_at_the_bottom_and_top_by_Bader": [0.16, -0.01], "cation_planes_from_the_bottom": {"height_A": [0.0, 2.45, 4.93, 7.41, 9.88, 12.46, 14.99, 17.54], "cations'_offset_above_their_layer's_anions_A": [0.6, 0.49, 0.49, 0.5, 0.49, 0.59, 0.59, 0.63], "that_offset_in_the_bulk_A": [0.5, 0.5, 0.5, 0.5, 0.5, 0.5, 0.5, 0.5], "states_at_the_Fermi_level_per_eV_and_cation": [0.048, 0.008, 0.00087, 0.00017, 0.00013, 0.00069, 0.0044, 0.015], "cations'_mean_Bader_charge_e": [2.14, 2.23, 2.23, 2.23, 2.23, 2.23, 2.22, 1.69], "that_offset_without_the_defect_A": [0.63, 0.53, 0.53, 0.54, 0.54, 0.54, 0.53, 0.56], "the_defect's_shift_of_the_bands_against_the_Fermi_level_eV": [-0.06, -0.24, -0.43, -0.56, -0.69, -0.89, -0.49, -0.24]}}, "r²SCAN+rVV10_structure": {"formula": "Sc16N72Al32Ti32H1", "cell_A": [[5.636, 0.0, 0.0], [0.0, 9.81, 0.0], [0.151, -4.889, 30.058]], "only_these_atoms_are_printed": "those within 4.5 Å of the defect", "atoms_x_y_z_A": "N 5.52 0.01 7.10; Al 4.70 1.72 7.44; Al 4.70 8.11 7.44; N 4.62 1.80 9.33; N 4.62 8.02 9.33; N 2.07 0.01 9.48; Sc 5.63 0.01 9.61; Al 2.84 1.69 9.94; Al 2.84 8.13 9.94; Al 0.02 3.23 9.96; Al 0.02 6.59 9.96; H 4.42 0.01 11.45; N 0.08 3.12 11.83; N 2.89 1.75 11.83; N 0.09 6.70 11.83; N 2.89 8.07 11.83; N 5.34 0.00 11.91; Sc 1.86 0.01 12.37; Al 1.86 3.23 12.48; Al 1.86 6.59 12.48; Al 4.64 1.78 12.52; Al 4.64 8.04 12.52; N 4.59 1.79 14.36; N 4.59 8.03 14.36; N 1.99 0.00 14.46; Sc 5.54 0.00 14.98; Al 2.80 1.68 15.00; Al 2.80 8.14 15.00"}, "run_times": ["r²SCAN+rVV10 relaxation of the film's bulk crystal in VASP (12 atoms): 1,844 s on 32 vCPUs (AMD EPYC).", "r²SCAN+rVV10, PBEsol, LDA, RPBE, TASK band edges of the film's bulk crystal in VASP (12 atoms): 82 s on 32 vCPUs (Intel Xeon).", "HSE06 band edges of the film's bulk crystal in VASP (12 atoms): 927 s on 32 vCPUs (AMD EPYC).", "r²SCAN+rVV10 Berry phases and PBEsol optical permittivity of the film's bulk crystal in VASP (12 atoms): 672 s on 32 vCPUs (AMD EPYC).", "r²SCAN+rVV10 relaxation of an electrode's bulk crystal in VASP (8 atoms): 752 s on 16 vCPUs (AMD EPYC).", "r²SCAN+rVV10 relaxation and single points of a molecule in VASP (2 atoms): 117 s on 16 vCPUs (AMD EPYC).", "search for an interface's structure with the learned potential PET-MAD, 2 runs (104 atoms): 495 to 572 s each on 32 vCPUs (AMD EPYC, Intel Xeon).", "first relaxation of a capacitor with the learned potential PET-MAD, 5 runs (128 to 152 atoms): 16 to 29 s each on 8 vCPUs (AMD EPYC).", "r²SCAN+rVV10 relaxation of a capacitor in VASP, with steps from PET-MAD, 8 runs (128 to 153 atoms): 1,351 to 3,572 s each on 32 vCPUs (AMD EPYC, Intel Xeon).", "search for a defect's site with the learned potential PET-MAD (152 atoms): 75 s on 32 vCPUs (Intel Xeon).", "r²SCAN+rVV10 single point of a capacitor in VASP, with Bader charges by critic2, 2 runs (152 to 153 atoms): 864 to 1,287 s each on 32 vCPUs (AMD EPYC, Intel Xeon).", "PBEsol, LDA, RPBE single points of a capacitor in VASP, 2 runs (152 to 153 atoms): 837 to 909 s each on 32 vCPUs (AMD EPYC, Intel Xeon).", "PBEsol single point of a capacitor in VASP, 2 runs (152 to 153 atoms): 941 to 1,185 s each on 32 vCPUs (AMD EPYC, Intel Xeon).", "r²SCAN+rVV10 single point of a capacitor with spin in VASP, 2 runs (152 to 153 atoms): 2,357 to 2,664 s each on 32 vCPUs (AMD EPYC).", "TASK single point of a capacitor in VASP (152 atoms): 976 s on 32 vCPUs (AMD EPYC).", "r²SCAN+rVV10 band edges and Berry phase of a crystal that repeats the film's middle in VASP (12 atoms): 92 s on 32 vCPUs (AMD EPYC)."]}